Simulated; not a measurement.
{"material": "Pbca HfO₂(010) on P-1 HfZrO₄(001) [baddeleyite (001)]", "family": "junctions of semiconductors and insulators", "design": {"substrate": "HfZrO4", "film": "HfO2 Pbca", "fit": 1}, "method": "One abrupt interface between two stoichiometric slabs in vacuum, at 0 K, with the film strained to the substrate. Indices are on the axes of each space group's standard setting. Each crystal was relaxed beforehand in r²SCAN+rVV10 in VASP. The learned potential PET-MAD ranked its faces and endings, and with D3 chose the arrangement, and but for magnetic metals and some other magnets set the film's thinning and inner displacements and each slab's far face, which DFT holds as they are. r²SCAN+rVV10 in our DFT code (PAW, 480 eV, dipole correction) relaxed up to 6 Å on each side of the interface, and the same atoms of each slab alone, for up to three pairs of endings. The values are those of the pair with the highest work of separation less the cost of its two cuts, which is the potential's less what the bare slabs gain in DFT. Band edges are those of the unstrained bulk crystals in HSE06, plus any spin–orbit shift from r²SCAN in VASP, lined up by the atoms' potentials in each slab's middle, and followed to the interface along any field there.", "check_against_measurements": {"summary": "The valence offsets were compared with published measurements on 103 pairs, whatever face was measured, and the conduction offsets on 40, many of them derived from measured gaps. They were 0.91 and 0.93 eV off (root mean square). Half of the valence offsets were within 0.38 eV, but 19 missed by over 1 eV, and the worst by 3.9 eV. Sorted afterwards, those with a face that is said to be made neutral by a partly filled plane, or with a warning of a field, did no better than predicting no change, and those with a gap of over 6 eV were about 1.2 eV off. The work and the dipole are unchecked. About a fifth of the library was added after this comparison: most of its magnets, ordered alloys and semimetals, every crystal of over 24 atoms, and those with Pr, Nd or a noble gas.", "properties": {"valence offset": {"bar": "missed, with a mean error in a change of 0.92 eV, against a bar of 0.35 and 1.76 for predicting no change", "least_change_taken_as_resolved": "0.95 eV"}, "conduction offset": {"bar": "missed, with a mean error in a change of 0.70 eV, against a bar of 0.35 and 1.42 for predicting no change", "least_change_taken_as_resolved": "0.95 eV"}}}, "warnings": ["HfZrO₄ is a small ordered cell, which stands for a crystal whose mixed atoms are usually disordered. Its gap and band edges may differ from a random one's by a few tenths of an eV.", "Nothing tests how far the two crystals would react in time, or whether this interface could be grown. Other faces, endings or oxygen contents can give very different values."], "caution": "Some of these results are doubtful; see the notes after them.", "substrate": {"formula": "HfZrO4", "space_group": "P-1", "lattice_lengths_A": [5.118, 5.194, 5.295], "face": "(001)", "cells_in_the_ending": 1, "outer_planes_before_relaxing": "O, HfO at 0.8 Å, ZrO at 1.5 Å, O₂ at 2.5 Å (the cut goes through a plane of O₂, and leaves it partly filled, with O)", "on_the_relaxed_bare_face": "each element's outermost atom lies at a depth of 0.0 Å for O, 0.9 Å for Hf and 1.1 Å for Zr", "hse06_gap_eV": 5.37, "r2scan_rvv10_gap_without_spin_orbit_coupling_eV": 4.29, "spin_orbit_coupling_included": true, "bare_ionisation_energy_eV": 8.36, "bare_electron_affinity_eV": 2.99}, "film": {"formula": "HfO2", "space_group": "Pbca", "lattice_lengths_A": [5.037, 9.968, 5.214], "face": "(010)", "cells_in_the_ending": 1, "outer_planes_before_relaxing": "O₂, Hf₂ at 0.9 Å, O₂ at 1.8 Å, O₂ at 2.3 Å", "on_the_relaxed_bare_face": "each element's outermost atom lies at a depth of 0.0 Å for O and 1.0 Å for Hf", "note": "The lattice lengths are the unstrained crystal's, and the bare levels the strained film's.", "hse06_gap_eV": 6.01, "r2scan_rvv10_gap_without_spin_orbit_coupling_eV": 4.88, "spin_orbit_coupling_included": true, "bare_ionisation_energy_eV": 8.76, "bare_electron_affinity_eV": 2.75}, "fit": "1 cell of HfO₂(010) on 1 of HfZrO₄(001), with [100] along [100], in 26.6 Å² and 96 atoms; the film is strained by +1.6% and −0.4% in the plane and −0.4% along its normal", "values": {"valence_offset_eV": -0.5, "conduction_offset_eV": 0.14, "work_of_separation_J_per_m2": 3.34, "shortest_distance_across_A": 2.02, "interface_dipole_eV": -0.09, "alignment": "between types I and II, as the two conduction edges are nearly level"}, "standard_errors": {"work_of_separation_J_per_m2": 0.06, "valence_offset_eV": 0.06, "conduction_offset_eV": 0.06, "interface_dipole_eV": 0.09}, "definitions": {"valence_offset_eV": "The film's valence edge less the substrate's.", "conduction_offset_eV": "The film's conduction edge less the substrate's.", "work_of_separation_J_per_m2": "The energy to part the interface into two relaxed slabs, with the film still strained.", "shortest_distance_across_A": "The shortest distance between an atom of the substrate and one of the film.", "interface_dipole_eV": "How far joining raises the film's levels against the substrate's, from where a common vacuum level puts them.", "standard_errors": "Rough allowances for tied endings, a field in a slab, charge in r²SCAN's bands or a semimetal's gap on the k-mesh. They aren't statistical, and leave out the method's own error."}, "search": ["the learned potential PET-MAD, with D3's dispersion, relaxed 32 placings of 2 pairs of endings, and has a work of separation of 3.28 J/m² for this one", "HfZrO₄ ends, before relaxing and in one cell of its face, in O, HfO at 0.8 Å, ZrO at 1.5 Å, O₂ at 2.5 Å (the cut goes through a plane of O₂, and leaves it partly filled, with O)", "HfO₂ ends, before relaxing and in one cell of its face, in O₂, Hf₂ at 0.9 Å, O₂ at 1.8 Å, O₂ at 2.3 Å", "HfZrO₄'s indices are on its ordered cell's axes, and its (001) is the (001) face of its parent baddeleyite"], "other_endings": ["in the same DFT with HfZrO₄ ending in O, ZrO at 0.8 Å, HfO at 1.6 Å, O₂ at 2.5 Å (the cut goes through a plane of O₂, and leaves it partly filled, with O), which ranks 0.07 J/m² behind: valence offset −0.37 eV, conduction offset +0.27 eV, dipole +0.10 eV and work of separation 3.23 J/m², with a bare ionisation energy of 8.30 eV for HfZrO₄ and Hf–O nearest across (its joined cell's furthest atom, of O, moved 0.95 Å)", "another pair of endings ties with the first, in this ranking or in the potential's alone, so its values could have come first"], "bonding": "shortest distance across 2.02 Å (Hf–O, the film's atom first); contacts within 1.17 times their covalent radii and 0.7 Å of both atoms' shortest: Hf–O 7.5 per nm² at 2.02–2.07 Å, O–Zr 7.5 per nm² at 2.13–2.62 Å, O–Hf 3.8 per nm² at 2.15 Å", "structure": {"cell_A": [[5.118, 0.0, 0.0], [0.012, 5.194, 0.0], [0.0, 0.0, 53.76]], "symbols": "O O Hf Zr O O O O Zr Hf O O O O Hf Zr O O O O Zr Hf O O O O Hf Zr O O O O Zr Hf O O O O Hf Zr O O O O Zr Hf O O O O Hf Hf O O O O Hf Hf O O O O Hf Hf O O O O Hf Hf O O O O Hf Hf O O O O Hf Hf O O O O Hf Hf O O O O Hf Hf O O", "substrate_atoms": 48, "positions_from_the_learned_potential_A": [[3.24, 4.13, 6.75], [0.47, 1.61, 7.08], [2.01, 2.87, 7.68], [4.38, 0.22, 7.88], [0.77, 4.18, 8.42], [2.8, 1.34, 8.81], [3.16, 3.84, 9.34], [5.11, 0.97, 9.85], [1.68, 5.0, 10.25], [3.93, 2.41, 10.63], [0.48, 3.55, 10.99], [2.36, 1.33, 11.58], [2.82, 3.97, 11.9], [4.67, 1.77, 12.57], [1.28, 2.84, 12.85], [3.49, 0.25, 13.27], [0.11, 4.36, 13.55], [1.91, 1.38, 14.26], [2.42, 3.87, 14.48], [4.22, 0.89, 15.19], [0.84, 5.0, 15.46], [3.05, 2.41, 15.89], [4.78, 3.48, 16.17], [1.48, 1.3, 16.87], [1.98, 3.94, 17.09], [3.81, 1.76, 17.79], [0.41, 2.83, 18.07], [2.62, 0.24, 18.5], [4.36, 4.34, 18.77], [1.04, 1.37, 19.49], [1.56, 3.86, 19.7], [3.35, 0.88, 20.41], [5.09, 4.99, 20.69], [2.19, 2.4, 21.12], [3.91, 3.47, 21.39], [0.64, 1.26, 22.08], [1.11, 3.91, 22.34], [2.99, 1.68, 22.96], [4.65, 2.82, 23.32], [1.79, 0.22, 23.72], [3.42, 4.18, 24.19], [0.26, 1.39, 24.67], [0.69, 3.95, 24.98], [2.65, 0.94, 25.52], [4.23, 5.05, 26.1], [1.5, 2.52, 26.18], [3.37, 3.09, 26.8], [0.51, 1.11, 27.2], [3.03, 2.25, 47.01], [0.47, 1.38, 47.0], [3.98, 0.86, 45.98], [1.43, 2.77, 45.98], [0.1, 4.31, 45.19], [2.66, 4.51, 45.19], [0.02, 1.83, 44.56], [2.58, 1.8, 44.56], [1.32, 0.28, 43.74], [3.89, 3.35, 43.73], [2.0, 3.77, 42.79], [4.56, 5.05, 42.79], [4.52, 2.47, 41.98], [1.96, 1.16, 41.98], [3.87, 0.71, 41.04], [1.31, 2.93, 41.04], [2.64, 4.35, 40.14], [0.08, 4.47, 40.14], [2.61, 1.88, 39.66], [0.05, 1.76, 39.66], [1.36, 0.33, 38.76], [3.93, 3.3, 38.76], [0.72, 3.76, 37.82], [3.29, 5.07, 37.82], [3.28, 2.47, 37.02], [0.72, 1.16, 37.01], [3.93, 0.71, 36.08], [1.37, 2.93, 36.08], [0.06, 4.35, 35.17], [2.62, 4.47, 35.17], [0.07, 1.88, 34.7], [2.63, 1.75, 34.7], [1.31, 0.33, 33.8], [3.87, 3.31, 33.8], [1.97, 3.76, 32.86], [4.55, 5.05, 32.82], [4.52, 2.45, 32.06], [1.98, 1.16, 32.04], [3.87, 0.7, 31.09], [1.31, 2.91, 31.12], [2.63, 4.33, 30.23], [0.07, 4.43, 30.15], [2.59, 1.9, 29.68], [0.06, 1.75, 29.76], [1.37, 0.29, 28.84], [3.93, 3.3, 28.79], [0.68, 3.77, 27.74], [3.3, 0.01, 28.01]], "relaxed_positions_A": [[3.24, 4.13, 6.75], [0.47, 1.61, 7.08], [2.01, 2.87, 7.68], [4.38, 0.22, 7.88], [0.77, 4.18, 8.42], [2.8, 1.34, 8.81], [3.16, 3.84, 9.34], [5.11, 0.97, 9.85], [1.68, 5.0, 10.25], [3.93, 2.41, 10.63], [0.48, 3.55, 10.99], [2.36, 1.33, 11.58], [2.82, 3.97, 11.9], [4.67, 1.77, 12.57], [1.28, 2.84, 12.85], [3.49, 0.25, 13.27], [0.11, 4.36, 13.55], [1.91, 1.38, 14.26], [2.42, 3.87, 14.48], [4.22, 0.89, 15.19], [0.84, 5.0, 15.46], [3.05, 2.41, 15.89], [4.78, 3.48, 16.17], [1.48, 1.3, 16.87], [1.98, 3.94, 17.09], [3.81, 1.76, 17.79], [0.41, 2.83, 18.07], [2.62, 0.24, 18.5], [4.36, 4.34, 18.77], [1.04, 1.37, 19.49], [1.56, 3.86, 19.7], [3.35, 0.88, 20.41], [5.09, 4.99, 20.69], [2.19, 2.4, 21.12], [3.91, 3.47, 21.39], [0.64, 1.27, 22.09], [1.12, 3.91, 22.34], [2.99, 1.68, 22.97], [4.65, 2.82, 23.32], [1.79, 0.22, 23.72], [3.42, 4.18, 24.19], [0.25, 1.4, 24.68], [0.69, 3.95, 24.98], [2.64, 0.94, 25.52], [4.24, 5.07, 26.09], [1.5, 2.53, 26.18], [3.37, 3.08, 26.81], [0.52, 1.12, 27.2], [3.04, 2.25, 46.98], [0.48, 1.37, 46.98], [3.99, 0.86, 45.95], [1.44, 2.77, 45.96], [0.11, 4.31, 45.17], [2.67, 4.51, 45.17], [0.03, 1.83, 44.54], [2.59, 1.8, 44.54], [1.33, 0.28, 43.71], [3.9, 3.35, 43.71], [2.01, 3.77, 42.77], [4.57, 5.05, 42.77], [4.54, 2.47, 41.96], [1.97, 1.16, 41.96], [3.88, 0.7, 41.02], [1.32, 2.92, 41.02], [2.65, 4.35, 40.12], [0.09, 4.47, 40.12], [2.62, 1.87, 39.64], [0.06, 1.75, 39.64], [1.37, 0.33, 38.74], [3.94, 3.3, 38.74], [0.73, 3.76, 37.8], [3.3, 5.06, 37.8], [3.29, 2.47, 37.0], [0.73, 1.16, 36.99], [3.94, 0.7, 36.06], [1.38, 2.92, 36.06], [0.07, 4.35, 35.15], [2.63, 4.47, 35.15], [0.08, 1.88, 34.68], [2.64, 1.75, 34.68], [1.32, 0.33, 33.78], [3.89, 3.3, 33.78], [1.97, 3.75, 32.85], [4.55, 5.05, 32.81], [4.52, 2.45, 32.05], [1.98, 1.15, 32.02], [3.88, 0.69, 31.07], [1.32, 2.91, 31.11], [2.64, 4.32, 30.22], [0.08, 4.43, 30.15], [2.59, 1.9, 29.66], [0.06, 1.74, 29.75], [1.38, 0.28, 28.83], [3.95, 3.29, 28.78], [0.69, 3.77, 27.74], [3.32, 0.0, 28.01]], "largest_force_eV_per_A": 0.007}, "notes_on_the_results": {"warnings": ["HfZrO₄'s bare levels, and so the dipole, are those of its partly filled plane, and may be far from a real surface's. So may the line-up, where the crystals hardly bond."]}, "run_times": ["structure search with the learned potential PET-MAD and D3 (96 atoms): 167 s on 16 vCPUs (Intel Xeon).", "r²SCAN+rVV10 potentials and edges of a bulk crystal in our DFT code, 2 runs (12 to 24 atoms): 6 to 12 s each on 16 vCPUs (AMD EPYC, Intel Xeon).", "HSE06 band edges of a bulk crystal in our DFT code (12 atoms): 9 s on 16 vCPUs (AMD EPYC).", "HSE06 band edges of a bulk crystal in our DFT code (24 atoms): 25 s on 60 vCPUs (AMD EPYC).", "r²SCAN+rVV10 relaxation of a slab in our DFT code, 5 runs (48 to 96 atoms): 45 to 565 s each on 16 vCPUs (AMD EPYC, Intel Xeon).", "r²SCAN+rVV10 single point of a slab in our DFT code, 5 runs (48 to 96 atoms): 17 to 94 s each on 16 vCPUs (AMD EPYC, Intel Xeon)."]}